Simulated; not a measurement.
{"series": "Sb clusters on β-Si₃N₄(10-10) with 4.5 NH₂ and 4.5 NH per nm²", "what_changes": "the number of atoms", "about": "These values are gathered from the members' own records, and the series may have further members that aren't given here. A pair of members is compared in the methods that have both. The methods disagree on it if two put it in opposite orders, each by more than any stated margin, and it's otherwise too close to tell if one is within that margin. Signs are counted likewise. A percentage is null where the mean size is within the margin. Agreement between methods doesn't show that they're right.", "quantities": [{"quantity": "binding of the last atom, against a lone adatom, in eV", "methods_and_checks": ["Slab DFT in our DFT code, on the lowest flat and heaped clusters that a search with learned potentials and DFT found. Each semilocal method relaxed those, and any hybrid's or VASP's values are single points. A positive binding is a gain. One that breaks or much stretches a bond of the slab counts as reacted, and is used only where no other was found, or where most clusters react. A cluster is heaped if an atom sits on top of others, or stands over 1.2 Å above one and clearly further from the slab, so an upright one counts. Any other is called flat, and can be tilted, puckered or even three-dimensional. Either may be a saddle. This method missed our own marks against measurements. In r²SCAN+rVV10, dimers' binding on metals had a median error of 47% (0.09 eV; always guessing the measured median gives 34%), too strong in 6 of 14, with the right sign in 10 of 11 changes over 0.1 eV. Lone atoms' binding, nearly all on metals, had a median error of 26% (0.53 eV; always guessing the measured median gives 15%), too strong in 21 of 26, with the right sign in 48 of 62 changes over 0.1 eV. Whether the flat cluster of six is the lower gave the observed wetting in 50 of 59 pairs, and wrongly said 'wets' in 9 and 'does not wet' in 0, while guessing that metals alone are wetted gets 50. No nitride, silica or passivated face was among these. The search can miss a form's lowest cluster, and the slab, its mesh or a sheet's cell can be too small. A search of twice the effort from another seed, on 25 random pairs whose surface mostly stays intact, ended over 0.1 eV lower for 8 of 129 structures and as much higher for 1 (by at most 1.2 eV, or 11% of that one's binding against free atoms). It found 6 forms that the first hadn't, and missed 3. With a denser mesh (and a metal one layer thicker) or a wider sheet, the binding per atom of 12 clusters of four against free atoms moved by at most 0.09 eV (2%). Heaped less flat moved by at most 0.11 eV (10% of its mean size), but for one case whose new search missed the lowest heap, by 2.0 eV."], "members": [{"member": "2 atoms", "note": "Its own record lists doubts.", "r²SCAN+rVV10": 2.79, "PBEsol": 2.97, "rev-vdW-DF2": 2.9, "HSE06+D3(BJ)": 2.71}, {"member": "3 atoms", "note": "Its own record lists doubts.", "r²SCAN+rVV10": 2.4, "PBEsol": 2.47, "rev-vdW-DF2": 2.23}, {"member": "4 atoms", "r²SCAN+rVV10": 2.94, "PBEsol": 3.1, "rev-vdW-DF2": 2.94}, {"member": "5 atoms", "r²SCAN+rVV10": 1.22, "PBEsol": 1.29, "rev-vdW-DF2": 1.18}, {"member": "6 atoms", "note": "Its flat form's atoms differ in height by 2.0 Å, so that form isn't a level layer.", "r²SCAN+rVV10": 2.42, "PBEsol": 2.68, "rev-vdW-DF2": 2.45}], "agreement": {"margin": 0.05, "all methods": {"on_each_member's_sign": {"agree": 5, "disagree": 0}, "on_each_pair's_order": {"agree": 8, "disagree": 0, "too_close_to_tell": 2}}, "PBEsol against r²SCAN+rVV10": {"on_each_member's_sign": {"agree": 5, "disagree": 0}, "on_each_pair's_order": {"agree": 9, "disagree": 0, "too_close_to_tell": 1}, "mean_difference": 0.148, "mean_absolute_difference_as_percent_of_the_mean_size": 6.3, "mean_absolute_difference_in_changes_between_members_as_percent_of_their_mean_size": 12.8}, "rev-vdW-DF2 against r²SCAN+rVV10": {"on_each_member's_sign": {"agree": 5, "disagree": 0}, "on_each_pair's_order": {"agree": 8, "disagree": 0, "too_close_to_tell": 2}, "mean_difference": -0.014, "mean_absolute_difference_as_percent_of_the_mean_size": 3.0, "mean_absolute_difference_in_changes_between_members_as_percent_of_their_mean_size": 16.4}}}, {"quantity": "heaped less flat, for the whole cluster (positive if flat is lower), in eV", "methods_and_checks": ["Slab DFT in our DFT code, on the lowest flat and heaped clusters that a search with learned potentials and DFT found. Each semilocal method relaxed those, and any hybrid's or VASP's values are single points. A positive binding is a gain. One that breaks or much stretches a bond of the slab counts as reacted, and is used only where no other was found, or where most clusters react. A cluster is heaped if an atom sits on top of others, or stands over 1.2 Å above one and clearly further from the slab, so an upright one counts. Any other is called flat, and can be tilted, puckered or even three-dimensional. Either may be a saddle. This method missed our own marks against measurements. In r²SCAN+rVV10, dimers' binding on metals had a median error of 47% (0.09 eV; always guessing the measured median gives 34%), too strong in 6 of 14, with the right sign in 10 of 11 changes over 0.1 eV. Lone atoms' binding, nearly all on metals, had a median error of 26% (0.53 eV; always guessing the measured median gives 15%), too strong in 21 of 26, with the right sign in 48 of 62 changes over 0.1 eV. Whether the flat cluster of six is the lower gave the observed wetting in 50 of 59 pairs, and wrongly said 'wets' in 9 and 'does not wet' in 0, while guessing that metals alone are wetted gets 50. No nitride, silica or passivated face was among these. The search can miss a form's lowest cluster, and the slab, its mesh or a sheet's cell can be too small. A search of twice the effort from another seed, on 25 random pairs whose surface mostly stays intact, ended over 0.1 eV lower for 8 of 129 structures and as much higher for 1 (by at most 1.2 eV, or 11% of that one's binding against free atoms). It found 6 forms that the first hadn't, and missed 3. With a denser mesh (and a metal one layer thicker) or a wider sheet, the binding per atom of 12 clusters of four against free atoms moved by at most 0.09 eV (2%). Heaped less flat moved by at most 0.11 eV (10% of its mean size), but for one case whose new search missed the lowest heap, by 2.0 eV."], "members": [{"member": "3 atoms", "note": "Its own record lists doubts.", "r²SCAN+rVV10": -0.08, "PBEsol": -0.11, "rev-vdW-DF2": -0.05}, {"member": "4 atoms", "r²SCAN+rVV10": -1.16, "PBEsol": -1.17, "rev-vdW-DF2": -1.07, "HSE06+D3(BJ)": -1.05}, {"member": "6 atoms", "note": "Its flat form's atoms differ in height by 2.0 Å, so that form isn't a level layer.", "r²SCAN+rVV10": -1.18, "PBEsol": -1.21, "rev-vdW-DF2": -1.05, "HSE06+D3(BJ)": -1.26}], "agreement": {"margin": 0.05, "all methods": {"on_each_member's_sign": {"agree": 2, "disagree": 0, "too_close_to_tell": 1}, "on_each_pair's_order": {"agree": 2, "disagree": 0, "too_close_to_tell": 1}}, "PBEsol against r²SCAN+rVV10": {"on_each_member's_sign": {"agree": 3, "disagree": 0}, "on_each_pair's_order": {"agree": 2, "disagree": 0, "too_close_to_tell": 1}, "mean_difference": -0.0233, "mean_absolute_difference_as_percent_of_the_mean_size": 2.9, "mean_absolute_difference_in_changes_between_members_as_percent_of_their_mean_size": 1.8}, "rev-vdW-DF2 against r²SCAN+rVV10": {"on_each_member's_sign": {"agree": 2, "disagree": 0, "too_close_to_tell": 1}, "on_each_pair's_order": {"agree": 2, "disagree": 0, "too_close_to_tell": 1}, "mean_difference": 0.0833, "mean_absolute_difference_as_percent_of_the_mean_size": 10.3, "mean_absolute_difference_in_changes_between_members_as_percent_of_their_mean_size": 9.1}, "HSE06+D3(BJ) against r²SCAN+rVV10": {"on_each_member's_sign": {"agree": 2, "disagree": 0}, "on_each_pair's_order": {"agree": 0, "disagree": 0, "too_close_to_tell": 1}, "mean_difference": 0.015, "mean_absolute_difference_as_percent_of_the_mean_size": 8.1, "mean_absolute_difference_in_changes_between_members_as_percent_of_their_mean_size": null}}}]}